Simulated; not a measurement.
{"material": "I4/mmm Ba₂ZrS₄(001) on C2/c GdNbO₄(110)", "family": "junctions of semiconductors and insulators", "design": {"substrate": "GdNbO4", "film": "Ba2ZrS4", "fit": 1}, "method": "One abrupt interface between two stoichiometric slabs in vacuum, at 0 K, with the film strained to the substrate. Indices are on the axes of each space group's standard setting. Each crystal was relaxed beforehand in r²SCAN+rVV10 in VASP. The learned potential PET-MAD ranked its faces and endings, and with D3 chose the arrangement, and but for magnetic metals and some other magnets set the film's thinning and inner displacements and each slab's far face, which DFT holds as they are. r²SCAN+rVV10 in our DFT code (PAW, 480 eV, dipole correction) relaxed up to 6 Å on each side of the interface, and the same atoms of each slab alone, for up to three pairs of endings. The values are those of the pair with the highest work of separation less the cost of its two cuts, which is the potential's less what the bare slabs gain in DFT. Band edges are those of the unstrained bulk crystals in HSE06, plus any spin–orbit shift from r²SCAN in VASP, lined up by the atoms' potentials in each slab's middle, and followed to the interface along any field there.", "check_against_measurements": {"summary": "The valence offsets were compared with published measurements on 103 pairs, whatever face was measured, and the conduction offsets on 40, many of them derived from measured gaps. They were 0.91 and 0.93 eV off (root mean square). Half of the valence offsets were within 0.38 eV, but 19 missed by over 1 eV, and the worst by 3.9 eV. Sorted afterwards, those with a face that is said to be made neutral by a partly filled plane, or with a warning of a field, did no better than predicting no change, and those with a gap of over 6 eV were about 1.2 eV off. The work and the dipole are unchecked. About a fifth of the library was added after this comparison: most of its magnets, ordered alloys and semimetals, every crystal of over 24 atoms, and those with Pr, Nd or a noble gas.", "properties": {"valence offset": {"bar": "missed, with a mean error in a change of 0.92 eV, against a bar of 0.35 and 1.76 for predicting no change", "least_change_taken_as_resolved": "0.95 eV"}, "conduction offset": {"bar": "missed, with a mean error in a change of 0.70 eV, against a bar of 0.35 and 1.42 for predicting no change", "least_change_taken_as_resolved": "0.95 eV"}}}, "known_limit": "Where our DFT code holds a lanthanide's 4f shell in the core, it uses pslibrary's PAW files with an added f projector. That projector was set by agreement with VASP, so a repeat in VASP isn't wholly independent. Our DFT code often warns that a k-mesh, which is shifted off Γ, lacks the crystal's symmetry. For 107 bulk crystals with that warning, the HSE06 gaps were within 0.1 eV of VASP's. Its effect on the slabs is untested.", "warnings": ["The 4f electrons of Gd are held in the core, as for a trivalent atom, by pslibrary's PAW files with an added f projector that was set by agreement with VASP.", "Nothing tests how far the two crystals would react in time, or whether this interface could be grown. Other faces, endings or oxygen contents can give very different values."], "substrate": {"formula": "GdNbO4", "space_group": "C2/c", "lattice_lengths_A": [7.089, 11.015, 5.095], "face": "(110)", "cells_in_the_ending": 1, "outer_planes_before_relaxing": "GdO, O at 0.5 Å, O at 0.8 Å, NbO at 1.4 Å", "on_the_relaxed_bare_face": "each element's outermost atom lies at a depth of 0.0 Å for O, 0.4 Å for Gd and 1.3 Å for Nb", "hse06_gap_eV": 5.19, "r2scan_rvv10_gap_without_spin_orbit_coupling_eV": 4.12, "spin_orbit_coupling_included": true, "bare_ionisation_energy_eV": 6.19, "bare_electron_affinity_eV": 1.0}, "film": {"formula": "Ba2ZrS4", "space_group": "I4/mmm", "lattice_lengths_A": [4.958, 4.958, 15.764], "face": "(001)", "cells_in_the_ending": 1, "outer_planes_before_relaxing": "S, Ba at 0.3 Å, ZrS₂ at 2.6 Å", "on_the_relaxed_bare_face": "each element's outermost atom lies at a depth of 0.0 Å for S, 0.2 Å for Ba and 2.6 Å for Zr", "note": "The lattice lengths are the unstrained crystal's, and the bare levels the strained film's.", "hse06_gap_eV": 1.36, "r2scan_rvv10_gap_without_spin_orbit_coupling_eV": 0.9, "spin_orbit_coupling_included": true, "bare_ionisation_energy_eV": 4.39, "bare_electron_affinity_eV": 3.03}, "fit": "4 cells of Ba₂ZrS₄(001) on 3 of GdNbO₄(110), with [1-10] along [1-12], in 93.4 Å² and 228 atoms; the film is strained by +0.0% and −5.0% in the plane and +1.6% along its normal", "values": {"valence_offset_eV": 1.83, "conduction_offset_eV": -1.99, "work_of_separation_J_per_m2": 1.06, "shortest_distance_across_A": 2.62, "interface_dipole_eV": 0.03, "alignment": "straddling (type I), with the lower conduction edge in Ba₂ZrS₄ and the higher valence edge in Ba₂ZrS₄"}, "standard_errors": {}, "definitions": {"valence_offset_eV": "The film's valence edge less the substrate's.", "conduction_offset_eV": "The film's conduction edge less the substrate's.", "work_of_separation_J_per_m2": "The energy to part the interface into two relaxed slabs, with the film still strained.", "shortest_distance_across_A": "The shortest distance between an atom of the substrate and one of the film.", "interface_dipole_eV": "How far joining raises the film's levels against the substrate's, from where a common vacuum level puts them."}, "search": ["the learned potential PET-MAD, with D3's dispersion, relaxed 32 placings, and has a work of separation of 1.17 J/m² for this one", "GdNbO₄ ends, before relaxing and in one cell of its face, in GdO, O at 0.5 Å, O at 0.8 Å, NbO at 1.4 Å", "Ba₂ZrS₄ ends, before relaxing and in one cell of its face, in S, Ba at 0.3 Å, ZrS₂ at 2.6 Å", "the potential has no spin, and was given Y in place of Gd"], "other_endings": [], "bonding": "shortest distance across 2.62 Å (Ba–O, the film's atom first); contacts within 1.17 times their covalent radii and 0.7 Å of both atoms' shortest: Ba–O 8.6 per nm² at 2.62–3.18 Å, S–Gd 3.2 per nm² at 2.66–2.78 Å", "structure": {"cell_A": [[2.746, 6.114, 0.0], [-12.539, 6.114, 0.0], [0.0, 0.0, 56.0]], "symbols": "Gd O O O Nb O O Nb O O O Gd Gd O O O Nb O O Nb O O O Gd Gd O O O Nb O O Nb O O O Gd Gd O O O Nb O O Nb O O O Gd Gd O O O Nb O O Nb O O O Gd Gd O O O Nb O O Nb O O O Gd Gd O O O Nb O O Nb O O O Gd Gd O O O Nb O O Nb O O O Gd Gd O O O Nb O O Nb O O O Gd Gd O O O Nb O O Nb O O O Gd Gd O O O Nb O O Nb O O O Gd Gd O O O Nb O O Nb O O O Gd S Ba Zr S S Ba S S Ba Zr S S Ba S S Ba Zr S S Ba S S Ba Zr S S Ba S S Ba Zr S S Ba S S Ba Zr S S Ba S S Ba Zr S S Ba S S Ba Zr S S Ba S S Ba Zr S S Ba S S Ba Zr S S Ba S S Ba Zr S S Ba S S Ba Zr S S Ba S", "substrate_atoms": 144, "positions_from_the_learned_potential_A": [[-7.25, 10.46, 7.73], [-3.45, 6.08, 7.27], [-6.42, 8.37, 7.84], [-3.79, 8.95, 8.18], [-7.58, 7.02, 8.51], [-11.33, 5.7, 8.84], [-8.88, 4.39, 9.52], [-4.93, 9.05, 9.69], [-3.59, 7.17, 10.1], [-6.1, 7.81, 10.56], [-6.49, 3.66, 10.91], [-10.28, 5.66, 10.96], [-7.71, 8.2, 12.16], [-6.41, 10.17, 12.2], [-11.87, 6.01, 12.59], [-4.22, 6.65, 12.9], [-7.92, 4.71, 13.41], [-6.73, 3.31, 13.67], [-6.57, 8.21, 14.17], [-5.37, 6.82, 14.43], [-9.07, 4.88, 14.93], [-8.87, 11.63, 15.24], [-4.18, 7.49, 15.68], [-7.92, 9.45, 15.69], [-8.12, 5.89, 16.93], [-6.77, 7.85, 16.94], [-7.17, 3.71, 17.38], [-6.97, 10.45, 17.68], [-5.57, 8.52, 18.19], [-4.38, 7.12, 18.45], [-12.06, 5.91, 18.95], [-8.12, 10.63, 19.21], [-6.72, 8.69, 19.72], [-4.18, 9.33, 20.02], [-9.66, 5.18, 20.44], [-3.22, 7.15, 20.45], [-5.75, 9.69, 21.64], [-9.59, 11.65, 21.75], [-4.86, 7.54, 22.0], [-7.36, 8.16, 22.47], [-5.98, 6.3, 22.9], [-7.15, 10.93, 23.12], [-4.63, 9.68, 23.7], [-3.3, 8.37, 24.04], [-7.1, 6.42, 24.45], [-4.55, 7.1, 24.71], [-7.37, 9.12, 25.27], [-8.66, 4.84, 24.94], [0.2, 4.34, 7.73], [-8.55, 6.08, 7.27], [-11.52, 8.37, 7.84], [-8.89, 8.95, 8.18], [-0.14, 0.91, 8.51], [-1.14, 5.7, 8.84], [1.31, 4.39, 9.52], [-10.02, 9.05, 9.69], [-8.69, 7.17, 10.1], [-11.19, 7.81, 10.56], [-8.84, 9.78, 10.91], [-0.09, 5.66, 10.96], [-0.26, 2.08, 12.16], [1.04, 4.05, 12.2], [-1.68, 6.01, 12.59], [-9.32, 6.65, 12.9], [-10.27, 10.82, 13.41], [-9.08, 9.43, 13.67], [0.88, 2.1, 14.17], [-10.47, 6.82, 14.43], [1.12, 4.88, 14.93], [-1.43, 5.52, 15.24], [-9.28, 7.49, 15.68], [-0.48, 3.33, 15.69], [2.07, 5.89, 16.93], [0.68, 1.74, 16.94], [-9.52, 9.82, 17.38], [0.47, 4.34, 17.68], [-10.67, 8.52, 18.19], [-9.47, 7.12, 18.45], [-1.87, 5.91, 18.95], [-0.68, 4.52, 19.21], [0.72, 2.58, 19.72], [-9.27, 9.33, 20.02], [0.55, 5.16, 20.44], [-8.33, 7.14, 20.45], [-10.87, 9.66, 21.66], [-2.09, 5.56, 21.72], [-9.93, 7.49, 22.13], [0.08, 2.0, 22.55], [-11.11, 6.22, 22.95], [0.26, 4.71, 23.14], [-9.76, 9.62, 23.73], [-8.45, 8.28, 24.05], [-12.1, 6.28, 24.58], [-9.54, 6.98, 24.92], [-0.06, 3.05, 25.41], [1.53, 4.78, 24.97], [-4.9, 4.34, 7.73], [1.64, 6.08, 7.27], [-4.07, 2.26, 7.84], [-1.44, 2.84, 8.18], [-2.49, 7.02, 8.51], [-6.23, 5.7, 8.84], [-3.79, 4.39, 9.52], [-2.58, 2.93, 9.69], [-1.24, 1.06, 10.1], [-1.0, 7.81, 10.56], [-1.4, 3.66, 10.91], [-5.19, 5.66, 10.96], [-2.61, 8.2, 12.16], [-4.06, 4.05, 12.2], [-6.77, 6.01, 12.59], [0.87, 6.65, 12.9], [-2.83, 4.71, 13.41], [-1.63, 3.31, 13.67], [-4.22, 2.1, 14.17], [-0.28, 6.82, 14.43], [-3.98, 4.88, 14.93], [-6.53, 5.52, 15.24], [-1.83, 1.37, 15.68], [-5.57, 3.33, 15.69], [-3.03, 5.89, 16.93], [-1.67, 7.85, 16.94], [-2.07, 3.71, 17.38], [-4.62, 4.34, 17.68], [-3.22, 2.4, 18.19], [-2.03, 1.01, 18.45], [-6.97, 5.91, 18.95], [-5.77, 4.52, 19.21], [-4.38, 2.58, 19.72], [-1.83, 3.21, 20.02], [-4.54, 5.17, 20.43], [-0.89, 1.02, 20.44], [-3.41, 3.59, 21.65], [-7.21, 5.57, 21.71], [-2.52, 1.42, 22.01], [-2.28, 8.22, 22.45], [-0.83, 6.24, 22.92], [-4.79, 4.88, 23.12], [-2.38, 3.55, 23.8], [-1.07, 2.24, 24.07], [-2.02, 6.47, 24.39], [0.65, 6.87, 24.58], [-5.08, 3.17, 25.34], [-3.63, 5.03, 24.96], [-3.73, 6.24, 48.73], [-5.1, 3.18, 48.33], [-3.73, 6.24, 46.16], [-2.85, 3.95, 46.14], [-5.98, 5.48, 46.12], [-5.1, 3.19, 43.84], [-3.73, 6.24, 43.52], [-5.1, 3.19, 40.74], [-3.73, 6.25, 40.43], [-5.1, 3.19, 38.13], [-5.98, 5.48, 38.13], [-2.85, 3.95, 38.13], [-3.73, 6.24, 35.83], [-5.1, 3.18, 35.52], [-3.73, 6.24, 32.73], [-5.1, 3.19, 32.42], [-3.76, 6.22, 30.22], [-5.01, 8.39, 29.94], [-1.56, 7.2, 30.22], [-5.07, 2.98, 27.94], [-3.63, 5.91, 27.54], [-10.0, 9.3, 48.73], [-11.37, 6.24, 48.33], [-9.99, 9.29, 46.16], [-9.12, 7.0, 46.14], [0.29, 2.42, 46.12], [-11.37, 6.24, 43.84], [-10.0, 9.3, 43.52], [-11.37, 6.24, 40.74], [-10.0, 9.3, 40.43], [-11.37, 6.24, 38.13], [0.29, 2.42, 38.13], [-9.12, 7.01, 38.13], [-10.0, 9.3, 35.83], [-11.37, 6.24, 35.52], [-10.0, 9.3, 32.73], [-11.37, 6.25, 32.42], [-9.86, 9.37, 30.07], [1.33, 5.33, 30.25], [-7.94, 10.86, 29.8], [-11.33, 7.04, 27.04], [-10.13, 9.93, 27.4], [-8.24, 4.71, 48.73], [-6.86, 7.77, 48.33], [-8.23, 4.71, 46.16], [-4.61, 8.53, 46.14], [-7.74, 10.06, 46.12], [-6.86, 7.77, 43.84], [-8.24, 4.71, 43.52], [-6.87, 7.77, 40.74], [-8.24, 4.72, 40.43], [-6.86, 7.77, 38.13], [-7.74, 10.07, 38.13], [-4.61, 8.54, 38.13], [-8.24, 4.72, 35.83], [-6.86, 7.77, 35.52], [-8.24, 4.72, 32.73], [-6.86, 7.77, 32.42], [-8.3, 4.76, 30.08], [-8.5, 7.31, 29.75], [-5.88, 5.08, 30.15], [-6.43, 7.5, 27.13], [-7.96, 4.61, 27.47], [-1.97, 1.65, 48.73], [-0.59, 4.71, 48.33], [-1.96, 1.65, 46.16], [1.66, 5.47, 46.14], [-1.47, 7.0, 46.12], [-0.59, 4.72, 43.84], [-1.97, 1.66, 43.52], [-0.6, 4.72, 40.74], [-1.97, 1.66, 40.43], [-0.59, 4.72, 38.13], [-1.47, 7.01, 38.13], [1.66, 5.48, 38.13], [-1.97, 1.66, 35.83], [-0.6, 4.71, 35.52], [-1.97, 1.66, 32.73], [-0.59, 4.72, 32.42], [-1.88, 1.61, 30.1], [-2.62, 3.99, 30.23], [0.54, 2.03, 29.92], [-0.67, 4.67, 27.96], [-2.1, 1.63, 27.61]], "relaxed_positions_A": [[-7.25, 10.46, 7.73], [-3.45, 6.08, 7.27], [-6.42, 8.37, 7.84], [-3.79, 8.95, 8.18], [-7.58, 7.02, 8.51], [-11.33, 5.7, 8.84], [-8.88, 4.39, 9.52], [-4.93, 9.05, 9.69], [-3.59, 7.17, 10.1], [-6.1, 7.81, 10.56], [-6.49, 3.66, 10.91], [-10.28, 5.66, 10.96], [-7.71, 8.2, 12.16], [-6.41, 10.17, 12.2], [-11.87, 6.01, 12.59], [-4.22, 6.65, 12.9], [-7.92, 4.71, 13.41], [-6.73, 3.31, 13.67], [-6.57, 8.21, 14.17], [-5.37, 6.82, 14.43], [-9.07, 4.88, 14.93], [-8.87, 11.63, 15.24], [-4.18, 7.49, 15.68], [-7.92, 9.45, 15.69], [-8.12, 5.89, 16.93], [-6.77, 7.85, 16.94], [-7.17, 3.71, 17.38], [-6.97, 10.45, 17.68], [-5.57, 8.52, 18.19], [-4.38, 7.12, 18.45], [-12.06, 5.91, 18.95], [-8.12, 10.63, 19.21], [-6.72, 8.69, 19.72], [-4.18, 9.33, 20.02], [-9.68, 5.18, 20.45], [-3.22, 7.15, 20.48], [-5.76, 9.69, 21.69], [-9.58, 11.65, 21.79], [-4.87, 7.53, 22.05], [-7.37, 8.15, 22.52], [-6.0, 6.3, 22.96], [-7.19, 10.93, 23.18], [-4.63, 9.68, 23.76], [-3.32, 8.35, 24.09], [-7.13, 6.44, 24.5], [-4.59, 7.08, 24.74], [-7.39, 9.1, 25.36], [-8.69, 4.83, 25.03], [0.2, 4.34, 7.73], [-8.55, 6.08, 7.27], [-11.52, 8.37, 7.84], [-8.89, 8.95, 8.18], [-0.14, 0.91, 8.51], [-1.14, 5.7, 8.84], [1.31, 4.39, 9.52], [-10.02, 9.05, 9.69], [-8.69, 7.17, 10.1], [-11.19, 7.81, 10.56], [-8.84, 9.78, 10.91], [-0.09, 5.66, 10.96], [-0.26, 2.08, 12.16], [1.04, 4.05, 12.2], [-1.68, 6.01, 12.59], [-9.32, 6.65, 12.9], [-10.27, 10.82, 13.41], [-9.08, 9.43, 13.67], [0.88, 2.1, 14.17], [-10.47, 6.82, 14.43], [1.12, 4.88, 14.93], [-1.43, 5.52, 15.24], [-9.28, 7.49, 15.68], [-0.48, 3.33, 15.69], [2.07, 5.89, 16.93], [0.68, 1.74, 16.94], [-9.52, 9.82, 17.38], [0.47, 4.34, 17.68], [-10.67, 8.52, 18.19], [-9.47, 7.12, 18.45], [-1.87, 5.91, 18.95], [-0.68, 4.52, 19.21], [0.72, 2.58, 19.72], [-9.27, 9.33, 20.02], [0.52, 5.17, 20.46], [-8.33, 7.14, 20.49], [-10.87, 9.66, 21.71], [-2.09, 5.55, 21.75], [-9.94, 7.49, 22.18], [0.07, 2.0, 22.58], [-11.12, 6.24, 23.02], [0.23, 4.71, 23.19], [-9.76, 9.63, 23.81], [-8.46, 8.27, 24.11], [-12.15, 6.33, 24.62], [-9.6, 6.97, 24.95], [-0.08, 3.02, 25.48], [1.5, 4.78, 25.07], [-4.9, 4.34, 7.73], [1.64, 6.08, 7.27], [-4.07, 2.26, 7.84], [-1.44, 2.84, 8.18], [-2.49, 7.02, 8.51], [-6.23, 5.7, 8.84], [-3.79, 4.39, 9.52], [-2.58, 2.93, 9.69], [-1.24, 1.06, 10.1], [-1.0, 7.81, 10.56], [-1.4, 3.66, 10.91], [-5.19, 5.66, 10.96], [-2.61, 8.2, 12.16], [-4.06, 4.05, 12.2], [-6.77, 6.01, 12.59], [0.87, 6.65, 12.9], [-2.83, 4.71, 13.41], [-1.63, 3.31, 13.67], [-4.22, 2.1, 14.17], [-0.28, 6.82, 14.43], [-3.98, 4.88, 14.93], [-6.53, 5.52, 15.24], [-1.83, 1.37, 15.68], [-5.57, 3.33, 15.69], [-3.03, 5.89, 16.93], [-1.67, 7.85, 16.94], [-2.07, 3.71, 17.38], [-4.62, 4.34, 17.68], [-3.22, 2.4, 18.19], [-2.03, 1.01, 18.45], [-6.97, 5.91, 18.95], [-5.77, 4.52, 19.21], [-4.38, 2.58, 19.72], [-1.83, 3.21, 20.02], [-4.57, 5.18, 20.44], [-0.89, 1.02, 20.48], [-3.42, 3.59, 21.69], [-7.2, 5.56, 21.75], [-2.53, 1.41, 22.06], [-2.29, 8.22, 22.49], [-0.85, 6.24, 22.97], [-4.82, 4.86, 23.18], [-2.38, 3.54, 23.85], [-1.07, 2.22, 24.12], [-2.05, 6.48, 24.43], [0.6, 6.88, 24.62], [-5.12, 3.12, 25.41], [-3.66, 5.01, 25.05], [-3.74, 6.24, 48.86], [-5.11, 3.18, 48.46], [-3.74, 6.24, 46.29], [-2.86, 3.95, 46.26], [-5.99, 5.47, 46.24], [-5.11, 3.19, 43.96], [-3.74, 6.24, 43.65], [-5.12, 3.19, 40.87], [-3.74, 6.24, 40.56], [-5.11, 3.19, 38.26], [-5.99, 5.48, 38.26], [-2.86, 3.95, 38.26], [-3.74, 6.24, 35.96], [-5.12, 3.18, 35.65], [-3.74, 6.24, 32.86], [-5.11, 3.19, 32.55], [-3.77, 6.23, 30.35], [-5.02, 8.4, 30.08], [-1.57, 7.2, 30.33], [-5.09, 2.97, 28.03], [-3.64, 5.93, 27.65], [-10.01, 9.3, 48.86], [-11.38, 6.24, 48.46], [-10.01, 9.29, 46.29], [-9.13, 7.0, 46.26], [0.28, 2.42, 46.24], [-11.38, 6.24, 43.96], [-10.01, 9.3, 43.65], [-11.39, 6.24, 40.87], [-10.01, 9.3, 40.56], [-11.38, 6.24, 38.26], [0.28, 2.42, 38.26], [-9.13, 7.01, 38.26], [-10.01, 9.3, 35.96], [-11.39, 6.24, 35.65], [-10.01, 9.3, 32.86], [-11.38, 6.24, 32.55], [-9.88, 9.38, 30.19], [1.31, 5.34, 30.38], [-7.96, 10.89, 29.93], [-11.39, 7.04, 27.15], [-10.13, 9.93, 27.51], [-8.25, 4.71, 48.86], [-6.87, 7.77, 48.46], [-8.25, 4.71, 46.29], [-4.62, 8.53, 46.26], [-7.76, 10.06, 46.24], [-6.88, 7.77, 43.96], [-8.25, 4.71, 43.65], [-6.88, 7.77, 40.87], [-8.25, 4.72, 40.56], [-6.88, 7.77, 38.26], [-7.75, 10.06, 38.26], [-4.62, 8.54, 38.26], [-8.25, 4.72, 35.96], [-6.88, 7.77, 35.65], [-8.25, 4.72, 32.86], [-6.88, 7.77, 32.55], [-8.31, 4.77, 30.21], [-8.51, 7.31, 29.88], [-5.89, 5.09, 30.27], [-6.46, 7.51, 27.27], [-7.97, 4.61, 27.59], [-1.98, 1.65, 48.86], [-0.6, 4.71, 48.46], [-1.98, 1.65, 46.29], [1.65, 5.47, 46.26], [-1.49, 7.0, 46.24], [-0.61, 4.72, 43.96], [-1.98, 1.66, 43.65], [-0.61, 4.72, 40.87], [-1.98, 1.66, 40.56], [-0.61, 4.71, 38.26], [-1.48, 7.01, 38.26], [1.65, 5.48, 38.26], [-1.98, 1.66, 35.96], [-0.61, 4.71, 35.65], [-1.98, 1.66, 32.86], [-0.61, 4.72, 32.55], [-1.89, 1.62, 30.22], [-2.64, 3.99, 30.35], [0.53, 2.04, 30.05], [-0.67, 4.68, 28.09], [-2.09, 1.6, 27.71]], "largest_force_eV_per_A": 0.015}, "notes_on_the_results": {"warnings": ["In the slab of Ba₂ZrS₄, the elements' potentials have shifted from the bulk's by amounts that differ by 0.30 eV, and their mean places its edges."]}, "run_times": ["structure search with the learned potential PET-MAD and D3 (228 atoms): 351 s on 16 vCPUs (AMD EPYC).", "r²SCAN+rVV10 potentials and edges of a bulk crystal in our DFT code (12 atoms): 18 s on 16 vCPUs (AMD EPYC).", "HSE06 band edges of a bulk crystal in our DFT code (12 atoms): 48 s on 16 vCPUs (AMD EPYC).", "r²SCAN+rVV10 potentials and edges of a bulk crystal in our DFT code (7 atoms): 7 s on 16 vCPUs (AMD EPYC).", "HSE06 band edges of a bulk crystal in our DFT code (7 atoms): 10 s on 16 vCPUs (AMD EPYC).", "r²SCAN+rVV10 relaxation of a slab in our DFT code (228 atoms): 2,975 s on 60 vCPUs (AMD EPYC).", "r²SCAN+rVV10 single point of a slab in our DFT code (228 atoms): 477 s on 60 vCPUs (AMD EPYC).", "r²SCAN+rVV10 relaxation of a slab in our DFT code (144 atoms): 1,525 s on 16 vCPUs (Intel Xeon).", "r²SCAN+rVV10 single point of a slab in our DFT code (144 atoms): 486 s on 16 vCPUs (Intel Xeon).", "r²SCAN+rVV10 relaxation of a slab in our DFT code (84 atoms): 115 s on 16 vCPUs (Intel Xeon).", "r²SCAN+rVV10 single point of a slab in our DFT code (84 atoms): 77 s on 16 vCPUs (Intel Xeon)."]}